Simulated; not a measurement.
{"formula": "Cs2Li2TiS4", "space_group": "P4_2/mcm", "property": "band gap", "method": {"name": "HSE06, without phonons or spin–orbit coupling, but for the values that name the coupling", "program": "dft", "known_error": "In our tests on 150 semiconductors to which it gave 1 to 4 eV, HSE06 missed the measured gap by 0.3 eV on average, and was up to about 1 eV too narrow in ionic ones."}, "structure": {"cell": {"a": 5.978, "c": 13.423}, "sites": [["Cs", "4i", 0.27, 0.27, 0], ["Li", "4e", 0, 0.5, 0.25], ["Ti", "2b", 0, 0, 0.25], ["S", "8o", 0.222, 0.222, 0.3435]], "relaxed_in": "r²SCAN+rVV10", "starting_structure": "a guess, made by putting other elements into another crystal's structure, and relaxing or resizing it with learned potentials"}, "values": {"band_gap_eV": 3.39, "gap_type": "indirect", "valence_top_at": "X", "conduction_bottom_at": "Γ", "least_direct_gap_eV": 3.6, "least_direct_gap_at": "X", "band_gap_with_spin_orbit_eV": 3.39}, "ground_state": {"method": "r²SCAN+rVV10", "program": "dft", "energy_above_hull_meV_per_atom": 0, "band_gap_eV": 2.62, "magnetic_order": "none"}, "notes_on_the_results": {"notes": ["Spin–orbit coupling doesn't change the gap in r²SCAN on this structure, and so is taken not to change HSE06's."]}, "run_times": {"this_property": ["HSE06 single point with band energies (18 atoms, 18 k-points, bands at 4 k-points): 13 s on 16 vCPUs (AMD EPYC).", "r²SCAN single point, 2 runs (18 atoms): 7 s (18 k-points) and 28 s (100 k-points) on 4 vCPUs.", "r²SCAN single point with band energies (18 atoms, 18 k-points, bands at 30 k-points): 10 s on 16 vCPUs (AMD EPYC).", "r²SCAN single point with band energies, 2 runs (18 atoms, 18 k-points): 10 s (bands at 7 k-points) and 13 s (bands at 15 k-points) on 4 vCPUs (AMD EPYC).", "r²SCAN+SOC single point with band energies (18 atoms, 18 k-points, with a search for the band edges over many further k-points): 20 s on 16 vCPUs (Intel Xeon).", "Together these used 15 vCPU-minutes.", "Of these, the runs added for a study of the band edges with spin–orbit coupling (methods run: r²SCAN, r²SCAN+SOC) used 12 vCPU-minutes.", "A calculation may also rest on runs that weren't added for it."]}}